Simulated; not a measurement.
{"material": "amorphous Si₈₅Mg₁₅ oxynitride with 19% N", "family": "silicate, aluminate and oxynitride glasses", "design": {"Al": 0, "Mg": 15, "Sr": 0, "La": 0, "Y": 0, "Sc": 0, "Ta": 0, "Ti": 0, "nitrogen": 19}, "nominal_atomic_percent": {"Si": 31.6, "Mg": 5.58, "O": 50.88, "N": 11.94}, "method": "One small cell of this glass, which a learned potential quenched from the melt. r²SCAN in the DFT code relaxed the atoms without spin, in a cell whose volume the potential had set, and HSE06 was run on the result. A gap lies between a cell's highest filled and lowest empty levels at Γ, so tail and defect states count. The formation energy is from the elements' crystals and O₂ and N₂ molecules, with no correction. The quench is many orders of magnitude faster than any real melt's, and the glass has no hydrogen or pores, so a deposited film may be denser or lighter. This composition may crystallise, unmix or lose nitrogen when it is really melted.", "check_against_measurements": "None of these values has been checked against measurements.", "atoms_in_the_cell": {"Mg": 5, "N": 10, "O": 42, "Si": 26}, "shows_crystalline_order": false, "formation_energy_ev_per_atom": -2.439, "r2scan_gap_ev": 3.733, "hse06_gap_ev": 4.656, "relaxation": {"converged": true, "steps": 7, "energy_change_ev": -0.14, "largest_force_left_ev_per_angstrom": 0.052}, "structure_from_the_learned_potential": {"cubic_cell_side_angstrom": 10.335, "positions_angstrom": {"Mg": [[2.23, 8.601, 3.236], [0.547, 1.291, 8.659], [7.383, 1.328, 8.041], [2.557, 2.132, 1.216], [5.818, 9.343, 6.861]], "N": [[3.243, 1.186, 5.658], [1.788, 9.148, 6.56], [6.84, 6.206, 2.655], [7.87, 5.362, 0.238], [7.455, 7.174, 8.47], [5.201, 5.139, 9.463], [0.514, 1.251, 6.576], [9.68, 7.479, 6.646], [3.882, 4.775, 6.77], [1.22, 10.312, 3.979]], "O": [[1.43, 7.235, 4.508], [3.351, 1.887, 2.882], [2.487, 8.752, 9.413], [7.12, 8.904, 2.682], [1.859, 0.262, 1.293], [5.852, 3.993, 1.463], [6.407, 8.782, 5.19], [8.764, 2.967, 6.731], [3.198, 0.465, 8.163], [9.616, 0.224, 1.778], [0.62, 4.878, 2.867], [2.484, 4.764, 4.579], [4.7, 8.132, 3.232], [4.816, 5.746, 4.343], [3.074, 4.032, 0.692], [8.162, 9.165, 0.177], [8.878, 1.235, 9.473], [8.991, 5.156, 7.948], [2.19, 4.938, 8.847], [1.352, 2.594, 9.904], [1.564, 8.106, 1.494], [5.669, 1.047, 6.909], [4.268, 2.725, 8.218], [10.154, 5.463, 5.11], [6.786, 9.815, 8.499], [8.737, 7.497, 4.14], [4.3, 6.036, 1.713], [9.928, 7.016, 9.463], [6.52, 3.919, 7.508], [1.814, 6.471, 6.916], [1.09, 3.867, 6.734], [0.6, 2.318, 2.275], [4.294, 8.425, 7.499], [4.75, 3.125, 4.698], [5.285, 0.433, 3.799], [0.308, 9.841, 9.826], [7.742, 5.494, 5.766], [8.526, 3.86, 2.433], [0.333, 4.941, 0.408], [6.053, 7.632, 0.027], [9.209, 7.07, 1.688], [10.012, 2.96, 4.52]], "Si": [[1.611, 4.158, 10.105], [9.223, 0.035, 0.186], [9.078, 6.794, 8.105], [7.972, 4.391, 6.954], [4.152, 1.621, 4.207], [6.605, 6.2, 9.671], [5.179, 6.54, 2.993], [4.118, 1.42, 7.178], [9.483, 6.084, 0.406], [1.6, 9.18, 0.345], [7.986, 7.498, 2.708], [1.634, 0.362, 5.635], [0.693, 0.652, 2.532], [2.212, 4.952, 7.249], [4.567, 4.773, 0.725], [7.079, 8.578, 9.453], [2.97, 9.167, 7.896], [5.895, 9.24, 3.775], [8.955, 6.534, 5.383], [1.158, 5.591, 4.215], [7.298, 4.766, 1.764], [4.956, 4.199, 7.995], [1.047, 7.675, 6.189], [0.009, 2.766, 6.112], [10.045, 3.513, 3.002], [4.041, 4.551, 5.073]]}}, "structure_relaxed_by_dft": {"cubic_cell_side_angstrom": 10.335, "positions_angstrom": {"Mg": [[2.179, 8.611, 3.218], [0.514, 1.286, 8.648], [7.263, 1.227, 8.127], [2.554, 2.125, 1.21], [5.803, 9.272, 6.88]], "N": [[3.252, 1.182, 5.641], [1.794, 9.169, 6.549], [6.852, 6.211, 2.651], [7.879, 5.35, 0.236], [7.432, 7.184, 8.479], [5.204, 5.121, 9.481], [0.511, 1.269, 6.576], [9.675, 7.493, 6.631], [3.883, 4.769, 6.773], [1.218, 10.331, 3.961]], "O": [[1.396, 7.245, 4.504], [3.379, 1.926, 2.862], [2.501, 8.759, 9.412], [7.159, 8.91, 2.7], [1.85, 0.266, 1.288], [5.853, 4.005, 1.486], [6.462, 8.794, 5.209], [8.779, 3.01, 6.697], [3.212, 0.466, 8.155], [9.61, 0.226, 1.753], [0.641, 4.883, 2.876], [2.482, 4.773, 4.607], [4.753, 8.143, 3.243], [4.831, 5.748, 4.345], [3.087, 4.026, 0.688], [8.176, 9.118, 0.159], [8.826, 1.184, 9.451], [8.989, 5.171, 7.949], [2.207, 4.976, 8.849], [1.362, 2.608, 9.881], [1.548, 8.108, 1.476], [5.675, 1.005, 6.894], [4.322, 2.705, 8.222], [10.157, 5.437, 5.132], [6.615, 9.79, 8.609], [8.784, 7.465, 4.113], [4.284, 6.037, 1.742], [9.923, 7.024, 9.445], [6.522, 3.976, 7.502], [1.797, 6.481, 6.907], [1.102, 3.863, 6.764], [0.577, 2.326, 2.251], [4.259, 8.388, 7.467], [4.75, 3.125, 4.701], [5.282, 0.42, 3.808], [0.301, 9.842, 9.814], [7.742, 5.52, 5.759], [8.539, 3.882, 2.452], [0.346, 4.954, 0.397], [6.054, 7.581, 0.07], [9.214, 7.065, 1.673], [10.074, 2.957, 4.509]], "Si": [[1.629, 4.173, 10.09], [9.212, 0.007, 0.174], [9.059, 6.811, 8.089], [7.98, 4.409, 6.94], [4.161, 1.622, 4.191], [6.617, 6.181, 9.672], [5.195, 6.559, 3.001], [4.133, 1.4, 7.16], [9.485, 6.09, 0.386], [1.592, 9.19, 0.332], [7.996, 7.5, 2.701], [1.622, 0.381, 5.622], [0.683, 0.658, 2.514], [2.215, 4.965, 7.24], [4.565, 4.783, 0.747], [7.027, 8.559, 9.501], [2.98, 9.175, 7.893], [5.944, 9.253, 3.803], [8.969, 6.529, 5.37], [1.154, 5.595, 4.233], [7.303, 4.768, 1.772], [4.954, 4.194, 8.006], [1.048, 7.703, 6.19], [0.014, 2.78, 6.108], [10.061, 3.523, 3.0], [4.054, 4.547, 5.074]]}}, "run_times": ["a learned potential's quench at 7 K/ps in LAMMPS, 4 melts to a run, 4 runs (401 to 403 atoms): 2,702 to 4,484 s each on 4 vCPUs (AMD EPYC).", "a learned potential's quench of 6 small cells in LAMMPS (81 atoms): 214 s on 4 vCPUs (AMD EPYC).", "r²SCAN relaxation, 6 runs (81 to 83 atoms): 24 to 43 s each on 16 vCPUs (Intel Xeon).", "r²SCAN single point, 6 runs (81 to 83 atoms): 7 to 12 s each on 16 vCPUs (Intel Xeon).", "HSE06 single point, 6 runs (81 to 83 atoms): 19 to 23 s each on 16 vCPUs (Intel Xeon)."]}